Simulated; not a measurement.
{"series": "S in conducting carbides, at vacancies", "what_changes": "the host", "about": "These values are gathered from the members' own records, and the series may have further members that aren't given here. A pair of members is compared in the methods that have both. The methods disagree on it if two put it in opposite orders, each by more than any stated margin, and it's otherwise too close to tell if one is within that margin. Signs are counted likewise. A percentage is null where the mean size is within the margin. Agreement between methods doesn't show that they're right.", "quantities": [{"quantity": "the static solution energy from the guest's element, with the removed atom going to its own pure element, in eV", "methods_and_checks": ["The guest's element is taken as S₂ gas, which is not its standard state. Calculated in VASP, in an ideal crystal, at r²SCAN's structures, which began from learned potentials' searches. The other methods are single points. We found no sound measurement for this sort of guest and host, so these values are unchecked."], "members": [{"member": "TiC (C site)", "note": "In the lowest interstitial at least one of the host's atoms has left its own site, which may take a high barrier. The values assume that such an atom stays near, though it may go off altogether and leave the guest with a vacancy. By the quicker settings, the guest in the undisturbed crystal lies about 3.9 eV higher, and would have a higher solution energy, a stronger binding to vacancies and perhaps a lower barrier, by up to that much. Its own record lists a doubt.", "r²SCAN": -0.89, "r²SCAN+rVV10": -1.06, "PBEsol": -1.12, "RPBE": -0.48}, {"member": "TiC (Ti site)", "note": "In the lowest interstitial at least one of the host's atoms has left its own site, which may take a high barrier. The values assume that such an atom stays near, though it may go off altogether and leave the guest with a vacancy. By the quicker settings, the guest in the undisturbed crystal lies about 3.9 eV higher, and would have a higher solution energy, a stronger binding to vacancies and perhaps a lower barrier, by up to that much. That vacancy isn't a plain one: when alone a host atom leaves its site, and with the guest a host atom leaves its site. Its own record lists a doubt.", "r²SCAN": 5.26, "r²SCAN+rVV10": 5.2, "PBEsol": 4.39, "RPBE": 4.74}, {"member": "Ti₂AlC (Al site)", "r²SCAN": -1.33, "r²SCAN+rVV10": -1.54, "PBEsol": -1.66, "RPBE": -0.96}, {"member": "Ti₂AlC (C site)", "r²SCAN": -0.46, "r²SCAN+rVV10": -0.67, "PBEsol": -0.95, "RPBE": -0.17}, {"member": "Ti₂AlC (Ti site)", "note": "That vacancy isn't a plain one: when alone a host atom takes another element's site, and with the guest a host atom takes another element's site.", "r²SCAN": 0.48, "r²SCAN+rVV10": 0.3, "PBEsol": 0.17, "RPBE": 0.77}, {"member": "Mo₂C (C site)", "note": "This crystal has empty places, and in the lowest interstitial at least one of its atoms has left its own site, which may take a high barrier. The values assume that such an atom stays near, though it may go off altogether and leave the guest with a vacancy. By the quicker settings, the guest in the undisturbed crystal lies about 0.4 eV higher, and would have a higher solution energy, a stronger binding to vacancies and perhaps a lower barrier, by up to that much. Its own record lists a doubt.", "r²SCAN": 1.33, "r²SCAN+rVV10": 1.19, "PBEsol": 1.02, "RPBE": 1.62}, {"member": "Mo₂C (Mo site)", "note": "This crystal has empty places, and in the lowest interstitial at least one of its atoms has left its own site, which may take a high barrier. The values assume that such an atom stays near, though it may go off altogether and leave the guest with a vacancy. By the quicker settings, the guest in the undisturbed crystal lies about 0.4 eV higher, and would have a higher solution energy, a stronger binding to vacancies and perhaps a lower barrier, by up to that much. That vacancy isn't a plain one: with the guest a host atom leaves its site. Its own record lists a doubt.", "r²SCAN": 2.03, "r²SCAN+rVV10": 1.91, "PBEsol": 1.84, "RPBE": 2.29}, {"member": "TaC (C site)", "note": "Its own record lists a doubt.", "r²SCAN": 1.03, "r²SCAN+rVV10": 0.86, "PBEsol": 0.78, "RPBE": 1.41}, {"member": "TaC (Ta site)", "note": "That vacancy isn't a plain one: with the guest a host atom leaves its site. Its own record lists a doubt.", "r²SCAN": 5.61, "r²SCAN+rVV10": 5.53, "PBEsol": 5.3, "RPBE": 5.61}, {"member": "WC (C site)", "r²SCAN": 0.22, "r²SCAN+rVV10": 0.02, "PBEsol": -0.11, "RPBE": 0.62}, {"member": "WC (W site)", "r²SCAN": 6.29, "r²SCAN+rVV10": 6.16, "PBEsol": 5.79, "RPBE": 6.18}], "agreement": {"margin": 0.03, "all methods": {"on_each_member's_sign": {"agree": 10, "disagree": 1}, "on_each_pair's_order": {"agree": 55, "disagree": 0}}, "r²SCAN+rVV10 against r²SCAN": {"on_each_member's_sign": {"agree": 10, "disagree": 0, "too_close_to_tell": 1}, "on_each_pair's_order": {"agree": 55, "disagree": 0}, "mean_difference": -0.152, "mean_absolute_difference_as_percent_of_the_mean_size": 6.7, "mean_absolute_difference_in_changes_between_members_as_percent_of_their_mean_size": 1.9}, "PBEsol against r²SCAN": {"on_each_member's_sign": {"agree": 10, "disagree": 1}, "on_each_pair's_order": {"agree": 55, "disagree": 0}, "mean_difference": -0.375, "mean_absolute_difference_as_percent_of_the_mean_size": 16.5, "mean_absolute_difference_in_changes_between_members_as_percent_of_their_mean_size": 6.1}, "RPBE against r²SCAN": {"on_each_member's_sign": {"agree": 11, "disagree": 0}, "on_each_pair's_order": {"agree": 55, "disagree": 0}, "mean_difference": 0.187, "mean_absolute_difference_as_percent_of_the_mean_size": 13.3, "mean_absolute_difference_in_changes_between_members_as_percent_of_their_mean_size": 9.4}}}, {"quantity": "the static binding energy of an interstitial guest to the vacancy, positive where they attract, in eV", "methods_and_checks": ["Calculated in VASP, in an ideal crystal, at r²SCAN's structures, which began from learned potentials' searches. The other methods are single points. We found no sound measurement for this sort of guest and host, so these values are unchecked."], "members": [{"member": "TiC (C site)", "note": "In the lowest interstitial at least one of the host's atoms has left its own site, which may take a high barrier. The values assume that such an atom stays near, though it may go off altogether and leave the guest with a vacancy. By the quicker settings, the guest in the undisturbed crystal lies about 3.9 eV higher, and would have a higher solution energy, a stronger binding to vacancies and perhaps a lower barrier, by up to that much. Its own record lists a doubt.", "r²SCAN": 4.21, "r²SCAN+rVV10": 4.33, "PBEsol": 3.72, "RPBE": 3.56}, {"member": "TiC (Ti site)", "note": "In the lowest interstitial at least one of the host's atoms has left its own site, which may take a high barrier. The values assume that such an atom stays near, though it may go off altogether and leave the guest with a vacancy. By the quicker settings, the guest in the undisturbed crystal lies about 3.9 eV higher, and would have a higher solution energy, a stronger binding to vacancies and perhaps a lower barrier, by up to that much. That vacancy isn't a plain one: when alone a host atom leaves its site, and with the guest a host atom leaves its site. Its own record lists a doubt.", "r²SCAN": 3.71, "r²SCAN+rVV10": 3.84, "PBEsol": 3.32, "RPBE": 3.14}, {"member": "Ti₂AlC (Al site)", "r²SCAN": 3.75, "r²SCAN+rVV10": 3.88, "PBEsol": 3.8, "RPBE": 3.48}, {"member": "Ti₂AlC (C site)", "r²SCAN": 3.21, "r²SCAN+rVV10": 3.24, "PBEsol": 3.24, "RPBE": 2.93}, {"member": "Ti₂AlC (Ti site)", "note": "That vacancy isn't a plain one: when alone a host atom takes another element's site, and with the guest a host atom takes another element's site.", "r²SCAN": 3.42, "r²SCAN+rVV10": 3.54, "PBEsol": 3.46, "RPBE": 3.19}, {"member": "Mo₂C (C site)", "note": "This crystal has empty places, and in the lowest interstitial at least one of its atoms has left its own site, which may take a high barrier. The values assume that such an atom stays near, though it may go off altogether and leave the guest with a vacancy. By the quicker settings, the guest in the undisturbed crystal lies about 0.4 eV higher, and would have a higher solution energy, a stronger binding to vacancies and perhaps a lower barrier, by up to that much. Its own record lists a doubt.", "r²SCAN": 2.04, "r²SCAN+rVV10": 2.04, "PBEsol": 2.04, "RPBE": 1.98}, {"member": "Mo₂C (Mo site)", "note": "This crystal has empty places, and in the lowest interstitial at least one of its atoms has left its own site, which may take a high barrier. The values assume that such an atom stays near, though it may go off altogether and leave the guest with a vacancy. By the quicker settings, the guest in the undisturbed crystal lies about 0.4 eV higher, and would have a higher solution energy, a stronger binding to vacancies and perhaps a lower barrier, by up to that much. That vacancy isn't a plain one: with the guest a host atom leaves its site. Its own record lists a doubt.", "r²SCAN": 2.83, "r²SCAN+rVV10": 2.97, "PBEsol": 3.06, "RPBE": 2.78}, {"member": "TaC (C site)", "note": "Its own record lists a doubt.", "r²SCAN": 5.89, "r²SCAN+rVV10": 6.0, "PBEsol": 5.84, "RPBE": 5.52}, {"member": "TaC (Ta site)", "note": "That vacancy isn't a plain one: with the guest a host atom leaves its site. Its own record lists a doubt.", "r²SCAN": 4.12, "r²SCAN+rVV10": 4.29, "PBEsol": 5.07, "RPBE": 4.27}, {"member": "WC (C site)", "r²SCAN": 7.68, "r²SCAN+rVV10": 7.79, "PBEsol": 7.62, "RPBE": 7.18}, {"member": "WC (W site)", "r²SCAN": 5.48, "r²SCAN+rVV10": 5.66, "PBEsol": 5.82, "RPBE": 5.28}], "agreement": {"margin": 0.03, "all methods": {"on_each_member's_sign": {"agree": 11, "disagree": 0}, "on_each_pair's_order": {"agree": 51, "disagree": 3, "too_close_to_tell": 1}}, "r²SCAN+rVV10 against r²SCAN": {"on_each_member's_sign": {"agree": 11, "disagree": 0}, "on_each_pair's_order": {"agree": 55, "disagree": 0}, "mean_difference": 0.113, "mean_absolute_difference_as_percent_of_the_mean_size": 2.7, "mean_absolute_difference_in_changes_between_members_as_percent_of_their_mean_size": 3.2}, "PBEsol against r²SCAN": {"on_each_member's_sign": {"agree": 11, "disagree": 0}, "on_each_pair's_order": {"agree": 51, "disagree": 3, "too_close_to_tell": 1}, "mean_difference": 0.0591, "mean_absolute_difference_as_percent_of_the_mean_size": 5.7, "mean_absolute_difference_in_changes_between_members_as_percent_of_their_mean_size": 22.8}, "RPBE against r²SCAN": {"on_each_member's_sign": {"agree": 11, "disagree": 0}, "on_each_pair's_order": {"agree": 53, "disagree": 2}, "mean_difference": -0.275, "mean_absolute_difference_as_percent_of_the_mean_size": 7.2, "mean_absolute_difference_in_changes_between_members_as_percent_of_their_mean_size": 15.8}}}]}